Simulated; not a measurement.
{"title": "Ga (adatom) + Si (top layer) → Ga (top layer) + Si (adatom), on Si(001)-2×1, strained by −1.5% in its plane", "sort": "incorporation of an adatom", "process": "epitaxy on Si from the vapour, or its doping, pretreatment or contamination", "equation": "Ga (adatom) + Si (top layer) → Ga (top layer) + Si (adatom)", "surface": "Si(001)-2×1, strained by −1.5% in its plane: rows of dimers, eight to a cell. It is clean.", "series": [{"series": "incorporation of an adatom, as the strain changes (dopant: Ga; crystal: Si; face: (001)-2×1; cover: none)", "what_changes": "the strain", "here": "strained by −1.5% in its plane"}, {"series": "incorporation of an adatom, as the dopant changes (crystal: Si; face: (001)-2×1; cover: none; strain: strained by −1.5% in its plane)", "what_changes": "the dopant", "here": "Ga"}], "method": {"slab": "The slab has 7 atomic layers, and was built, before its strain, at the bulk's r²SCAN+rVV10 lattice constants. Its lowest two layers are held, as is the underside's ending of H. The top's reconstruction and cover were chosen, and weren't tested against others. For this record DFT relaxed all but the 64 held atoms of the slab's 145 (GaSi₁₁₂H₃₂), in a periodic cell of 15.14 by 15.14 Å at 90° (2.29 nm²) that is 25 Å high.", "dft": "Plane-wave PAW DFT in our DFT code, with a cutoff of 510 eV (around which the plane waves fade out), the single k-point (0.25, 0.25), Gaussian smearing of 0.02 eV and a dipole correction. Structures were converged on r²SCAN+rVV10's own forces, to 0.03 eV/Å unless a doubt says otherwise, by our optimiser, in which a learned potential only chooses the next point. Each energy is then a single point with a search for lower electronic states, magnetic ones included. The values in HSE06-D3(BJ), rev-vdW-DF2 and RPBE are such single points on r²SCAN+rVV10's structures, and not those methods' own minima or saddles. RPBE has no dispersion term, so can put a state that dispersion binds, as it does a large adsorbed molecule, far too high.", "search": "Where a state's sites or forms were searched, that was done with the potential PET-MAD (PET-MAD-S 1.6, learned from r²SCAN without spin), with D3(BJ) added. DFT relaxed the lowest few, and its lowest is given, passing over any that were seen to have split or swapped atoms. A lower form may exist.", "warnings": "The optimiser's points go through the program's interface for dynamics, which can warn of a trajectory's energy whenever the search jumps to an unrelated structure. A real change of electronic state at a given structure shows against its single point, and is then listed as a doubt."}, "known_errors": ["This sort of energy hasn't been checked against measurements.", "On our structures, mostly of non-metals, VASP's single points repeated 133 of r²SCAN+rVV10's barriers to 0.008 eV on average (1% of their mean size), and 159 reaction energies to 0.012 eV (1%). A finer k-mesh moved such values by under 0.01 eV on average (under 1%), and by 0.17 eV at most.", "Energies are electronic ones, extrapolated to no smearing, with no zero-point, thermal or entropy terms and no spin–orbit coupling. They hold for this slab and coverage, and the slab's size wasn't varied for this case."], "values": [{"quantity": "incorporation energy", "definition": "The change in energy as an adatom of Ga and one Si atom of the top layer swap roles, which is negative where that is favoured. Each adatom is in the lowest place that was found near the site, other than those in which it enters the lattice, which can be lower. No path between the two was calculated.", "eV": {"r²SCAN+rVV10": 0.11, "HSE06-D3(BJ)": 0.17, "rev-vdW-DF2": 0.31, "RPBE": 0.37}, "agreement": "The slab's 3 methods with dispersion agree on the sign, and span 0.20 eV, or 182% of r²SCAN+rVV10's value. RPBE, without dispersion, has the same sign as r²SCAN+rVV10."}], "notes": ["HSE06-D3(BJ)'s values are less sure, since the program warned of the state “Ga as an adatom” and the state “Ga in the top layer, and the Si atom that it displaced as an adatom nearby” (dispersion reference change)."], "states": {"about": "All of these are r²SCAN+rVV10's, unless a key names another method. An atom's number is its place in the cell, and a bonded neighbour is any atom within about 1.3 times the sum of the covalent radii, which at a saddle can be a mere contact. Bader's charges are left out where their basins were doubtful, and on a slab with covalent bonds between like atoms, where their signs can mislead. Löwdin's are on another scale, and are too positive by the electrons that their orbitals miss, as their mean shows. Atoms' moments are Hirshfeld's. A slab's gap and edges are those of the whole thin slab at its k-points, surface states and underside included, so they aren't the material's own. Those points omit Γ, so they can overstate even the slab's gap, and serve only to compare states. The dipole is the whole cell's, and is positive where its positive end is on top.", "each": [{"state": "Ga as an adatom", "formula": "GaSi₁₁₂H₃₂", "forms_relaxed_by_dft": 8, "bonded_neighbours_Å": {"Ga145": "Si11 2.48, Si7 2.49, Si23 2.81", "Si11": "Si27 2.34, Si23 2.36, Si12 2.38, Ga145 2.48"}, "loewdin_charges_e": {"Ga145": 0.2, "Si11": 0.03, "mean of all atoms": 0.04}, "moments_muB": {"cell": 1.0, "Si12": 0.57}, "gap_eV": {"r²SCAN+rVV10": 0.61, "HSE06-D3(BJ)": 0.97}, "band_edges_from_the_vacuum_eV": {"r²SCAN+rVV10": {"highest_filled": -5.11, "lowest_empty": -4.5}, "HSE06-D3(BJ)": {"highest_filled": -5.23, "lowest_empty": -4.27}}, "dipole_e_Å": -0.13, "positions_Å": "Si7 8.47 3.81 14.89; Si11 8.35 7.52 15.01; Si12 10.73 7.54 14.96; Si23 7.72 5.68 13.66; Si27 7.64 9.44 13.88; Ga145 7.79 5.60 16.47"}, {"state": "Ga in the top layer, and the Si atom that it displaced as an adatom nearby", "formula": "GaSi₁₁₂H₃₂", "forms_relaxed_by_dft": 8, "bonded_neighbours_Å": {"Si145": "Si16 2.35, Si12 2.38, Si28 2.43", "Ga11": "Si27 2.35, Si23 2.36, Si12 2.39"}, "loewdin_charges_e": {"Si145": 0.03, "Ga11": 0.08, "mean of all atoms": 0.04}, "moments_muB": {"cell": 1.0, "Si15": 0.56}, "gap_eV": {"r²SCAN+rVV10": 0.69, "HSE06-D3(BJ)": 1.05}, "band_edges_from_the_vacuum_eV": {"r²SCAN+rVV10": {"highest_filled": -5.19, "lowest_empty": -4.5}, "HSE06-D3(BJ)": {"highest_filled": -5.33, "lowest_empty": -4.28}}, "dipole_e_Å": -0.16, "positions_Å": "Ga11 8.47 7.61 14.80; Si12 10.83 7.69 15.23; Si16 10.58 11.20 15.14; Si23 7.61 5.63 13.87; Si27 7.53 9.54 13.84; Si28 11.31 9.43 13.64; Si145 12.09 9.58 15.94"}]}, "run_times": ["relaxations with the learned potential PET-MAD and D3(BJ), 2 runs (145 atoms): 169 to 618 s each on 8 vCPUs (AMD EPYC, Intel Xeon).", "r²SCAN+rVV10 relaxation in our DFT code, with the learned potential PET-MAD choosing the steps, 16 runs (145 atoms): 216 to 568 s each on 16 vCPUs (AMD EPYC, Intel Xeon).", "r²SCAN+rVV10 single point in our DFT code, with a search for lower electronic states, 16 runs (145 atoms): 135 to 284 s each on 16 vCPUs (AMD EPYC).", "rev-vdW-DF2 single point in our DFT code, with a search for lower electronic states, 2 runs (145 atoms): 104 to 119 s each on 16 vCPUs (AMD EPYC).", "RPBE single point in our DFT code, with a search for lower electronic states, 2 runs (145 atoms): 79 to 95 s each on 16 vCPUs (AMD EPYC).", "HSE06-D3(BJ) single point in our DFT code, with a search for lower electronic states, 2 runs (145 atoms): 22 to 23 s each on one H200."]}